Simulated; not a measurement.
{"formula": "CaMg4Ge3", "space_group": "P4/mmm", "property": "Bader charges", "method": {"name": "r²SCAN, with Bader's analysis of the density", "program": "our DFT code", "known_error": "In our tests on over 100 crystals, our DFT code's and VASP's mean charges of an element differed by 0.01 e in the median, and by about 0.3 e at most, in perchlorates, where our DFT code's match a calculation with all the electrons."}, "notes": ["Sites are numbered by element in the order of the structure's list, and are given only where an element's atoms differ by 0.05 e or more.", "A Bader charge is not an oxidation state: in a salt it's usually smaller, and in an alloy it also counts how the atoms share the space.", "Our own script averages the atoms' charges, and gives any maximum of the density on a bond between two like atoms of a non-metal or metalloid to those atoms.", "Electrons between the atoms, as in an electride, count as an atom's unless the density has a maximum there."], "values": {"mean_charges_e": {"Ca": 1.42, "Mg": 1.53, "Ge": -2.51}, "charges_of_unlike_sites_e": {"Ge1": -3.08, "Ge2": -2.23}, "mean_basin_volumes_Å3": {"Ca": 16.0, "Mg": 7.1, "Ge": 43.5}}, "structure": {"cell": {"a": 4.467, "c": 8.778}, "sites": [["Ca", "1a", 0, 0, 0], ["Mg", "4i", 0, 0.5, 0.3172], ["Ge", "1b", 0, 0, 0.5], ["Ge", "2h", 0.5, 0.5, 0.1424]], "relaxed_in": "r²SCAN", "starting_structure": "a guess, made by putting other elements into another crystal's structure, and relaxing or resizing it with learned potentials"}, "ground_state": {"method": "r²SCAN", "program": "our DFT code", "energy_above_hull_meV_per_atom": 37, "magnetic_order": "none"}, "run_times": {"this_property": ["Our DFT code, r²SCAN single point with Bader charges (8 atoms, 486 k-points): 18 s on 4 vCPUs (AMD EPYC)."]}}